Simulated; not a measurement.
{"property": "nucleation of a metal on a surface: a small cluster, flat against heaped", "metal": "Ti", "atoms": 5, "substrate": "a free monolayer of MoS₂, with one top S in 16 missing", "series": ["Ti clusters on a free monolayer of MoS₂, with one top S in 16 missing, by the number of atoms", "Clusters of 5 atoms on a free monolayer of MoS₂, with one top S in 16 missing, by the metal", "Clusters of 5 Ti atoms, by the substrate"], "slab": "The sheet has the bulk crystal's lattice, and one atom is held so that it can't drift. Its cell has 47 atoms.", "method": "Plane-wave PAW DFT, with a dipole correction, a 2×2 k-mesh and 0.03 eV of Gaussian smearing, from which the energies are extrapolated to none. r²SCAN+rVV10 (cutoff 450 eV) chose the structures. PBEsol (420 eV) and rev-vdW-DF2 (420 eV) relaxed those again wherever they give a value, with no wider search. All are on r²SCAN+rVV10's lattice. In the DFT code each final energy had a search for lower electronic states with collinear spins, which doesn't try every magnetic order. There is no spin–orbit, zero-point or thermal term, and no vibrations were calculated. The free atom is in each method's lowest state, which needn't be the real atom's.", "search": "The learned potentials PET-MAD-S v1.6.0 and PET-OMat-S v1.0.0 (with D3) and a third one relaxed 470 random, grown and altered starts, and any that split or came within 4.3 Å of its periodic image was dropped. r²SCAN+rVV10 at 450 eV on a 1×1 k-mesh shifted off Γ began to relax 25 of their low structures, and went on with 8, of which 3 had the full settings. A potential also chose some of the relaxations' steps, but every structure here ends on DFT's own forces (at most 0.06 eV/Å, or 0.08 in the other relaxed methods).", "definitions": "A cluster is heaped if an atom sits on top of others, or stands over 1.2 Å above one and clearly further from the slab, so an upright one counts. Any other is called flat, and can be tilted, puckered or even three-dimensional. Either may be a saddle. One under which a bond of the slab has parted counts apart, as reacted. Reactions, alloying and defects weren't searched for. But for their difference, the energies are of the lower of flat and heaped, and a positive binding is a gain.", "known_errors": "This method missed our own marks against measurements. In r²SCAN+rVV10, dimers' binding on metals had a median error of 47% (0.09 eV; always guessing the measured median gives 34%), too strong in 6 of 14, with the right sign in 10 of 11 changes over 0.1 eV. Lone atoms' binding, nearly all on metals, had a median error of 26% (0.53 eV; always guessing the measured median gives 15%), too strong in 21 of 26, with the right sign in 48 of 62 changes over 0.1 eV. Whether the flat cluster of six is the lower gave the observed wetting in 50 of 59 pairs, and wrongly said 'wets' in 9 and 'does not wet' in 0, while guessing that metals alone are wetted gets 50. No nitride, silica or passivated face was among these. A search of twice the effort from another seed, on 25 random pairs of this sort, ended over 0.1 eV lower for 8 of 129 structures and as much higher for 1 (by at most 1.2 eV, or 11% of that one's binding against free atoms). It found 6 forms that the first hadn't, and missed 3. With a denser mesh (and a metal one layer thicker) or a wider sheet, the binding per atom of 12 clusters of four against free atoms moved by at most 0.09 eV (2%). Heaped less flat moved by at most 0.11 eV (10% of its mean size), but for one case whose new search missed the lowest heap, by 2.0 eV.", "doubts": ["The lone adatom sits in the cell's one vacancy, so a binding against lone adatoms or smaller clusters sets one cluster on one vacancy against parts that each have their own. It's far weaker than the binding of an atom that arrives over the perfect sheet, and a negative value doesn't mean that the atoms repel.", "Some of these results are doubtful; see the notes after them."], "note": "Its flat form's atoms differ in height by 1.3 Å, so that form isn't a level layer.", "energies_eV": {"heaped less flat, for the whole cluster (positive if flat is lower)": {"r²SCAN+rVV10": 0.58, "PBEsol": 1.05, "rev-vdW-DF2": 0.86}, "binding per atom, against lone adatoms": {"r²SCAN+rVV10": -1.31, "PBEsol": -1.13, "rev-vdW-DF2": -1.19}, "binding of the last atom, against a lone adatom": {"r²SCAN+rVV10": -1.47, "PBEsol": -1.16, "rev-vdW-DF2": -1.22}, "energy per atom over the bulk metal": {"r²SCAN+rVV10": 1.02, "PBEsol": 1.01, "rev-vdW-DF2": 1.02}, "binding per atom, against free atoms": {"r²SCAN+rVV10": 3.86, "PBEsol": 4.81, "rev-vdW-DF2": 4.36}, "binding against two clusters, of 3 and 2 atoms": {"r²SCAN+rVV10": -0.52, "PBEsol": 0.41, "rev-vdW-DF2": 0.16}}, "agreement_on_the_sign": {"heaped less flat, for the whole cluster (positive if flat is lower)": "all 3 methods agree", "binding per atom, against lone adatoms": "all 3 methods agree"}, "reacted_over_the_lowest_intact_in_r²SCAN+rVV10_eV": -4.48, "structures_in_r²SCAN+rVV10": {"surface_cell_ang": [[12.69, 0.0], [-6.35, 10.99]], "flat": {"shape": "three-dimensional", "raised_atoms": 0, "distances_between_neighbours_ang": [2.74, 2.76, 2.77, 2.87, 2.87, 3.0], "each_atom's_nearest_in_the_slab_ang": ["S 2.24, S 2.38, S 2.46", "S 2.30, S 2.30, S 2.50", "S 2.31, S 2.46", "S 2.27, S 2.27, S 2.61", "S 2.57, Mo 2.57, S 2.65, Mo 2.67"], "heights_over_the_clean_slab's_highest_atom_but_H_ang": [1.49, 1.5, 1.64, 1.58, 0.34], "largest_move_of_a_slab_atom_but_H_ang": 0.32, "bader_charge_e": 4.32, "atoms'_Hirshfeld_moments_muB": [0.6, -0.5, 1.3, 0.7, -0.3], "moment_of_the_cell_muB": 2.0, "highest_filled_and_lowest_empty_level_on_the_mesh_from_the_vacuum_eV": [-3.78, -3.38], "binding_within_the_cluster_lifted_off_and_frozen_eV": 6.94, "binding_of_that_frozen_cluster_to_the_slab_eV": 12.36, "distance_to_its_periodic_image_ang": 6.5, "atoms_from_its_middle_ang": ["Ti -0.13 -1.18 0.18", "Ti -1.65 1.13 0.19", "Ti 1.34 1.28 0.33", "Ti -3.00 -1.25 0.27", "Ti 3.44 0.02 -0.97"], "nearest_slab_atoms_ang": ["S -0.05 0.48 -1.33", "S -1.67 -2.45 -1.12", "S -3.47 0.51 -1.08", "S 1.48 -2.21 -1.37", "S 1.47 3.13 -1.29", "S -1.73 3.15 -1.28", "S 4.57 -2.25 -1.31", "Mo 3.06 -1.43 -3.05", "S -4.86 -2.30 -1.24", "S 6.04 0.41 -1.26", "Mo 4.61 1.33 -2.98", "Mo 1.52 1.31 -2.90", "Mo -1.75 1.32 -2.89", "Mo -0.21 -1.39 -2.92", "Mo -3.25 -1.37 -2.83", "S 4.56 3.09 -1.34"]}, "heaped": {"shape": "three-dimensional", "raised_atoms": 1, "distances_between_neighbours_ang": [2.42, 2.51, 2.66, 2.78, 2.78, 2.81, 2.86, 2.88, 2.96], "each_atom's_nearest_in_the_slab_ang": ["S 2.39, S 2.42", "S 2.42, S 2.55", "S 2.44, S 2.47, Mo 2.60", "S 4.00", "S 2.26, S 2.29"], "heights_over_the_clean_slab's_highest_atom_but_H_ang": [1.58, 1.54, 0.58, 3.12, 1.42], "largest_move_of_a_slab_atom_but_H_ang": 0.26, "bader_charge_e": 2.95, "atoms'_Hirshfeld_moments_muB": [1.0, 1.9, 0.4, 1.8, 0.4], "moment_of_the_cell_muB": 6.0, "highest_filled_and_lowest_empty_level_on_the_mesh_from_the_vacuum_eV": [-3.61, -3.24], "binding_within_the_cluster_lifted_off_and_frozen_eV": 9.66, "binding_of_that_frozen_cluster_to_the_slab_eV": 9.05, "distance_to_its_periodic_image_ang": 8.8, "atoms_from_its_middle_ang": ["Ti -0.87 1.27 -0.07", "Ti 2.01 1.18 -0.11", "Ti 0.75 -0.76 -1.07", "Ti 0.05 -0.36 1.47", "Ti -1.93 -1.33 -0.23"], "nearest_slab_atoms_ang": ["S -0.80 -2.55 -1.77", "S -2.53 0.43 -1.57", "S 2.27 3.00 -1.69", "S -0.87 3.03 -1.73", "S 2.28 -2.50 -1.80", "S 3.80 0.22 -1.65", "Mo 0.71 -1.68 -3.49", "S -3.96 -2.47 -1.68", "Mo 2.25 1.13 -3.23", "Mo -2.42 -1.57 -3.32", "Mo -0.88 1.11 -3.21"]}, "reacted": {"shape": "three-dimensional", "distances_between_neighbours_ang": [2.39, 2.92, 2.98, 3.17], "each_atom's_nearest_in_the_slab_ang": ["S 2.39, S 2.54, Mo 2.62, S 2.68, S 2.69, Mo 2.70", "S 2.37, S 2.39, S 2.43, S 2.46", "S 2.36, S 2.42, S 2.46, Mo 2.53, Mo 2.66", "S 2.34, S 2.41, S 2.41", "Mo 2.46, S 2.54, S 2.54, Mo 2.67, S 2.73"], "heights_over_the_clean_slab's_highest_atom_but_H_ang": [0.36, 1.8, 0.24, 1.01, 0.21], "slab_bonds_parted": {"Mo–S": 6}, "largest_move_of_a_slab_atom_but_H_ang": 2.44, "bader_charge_e": 6.52, "atoms'_Hirshfeld_moments_muB": [-0.1, 1.0, -0.2, -0.7, 0.0], "moment_of_the_cell_muB": 0.0, "highest_filled_and_lowest_empty_level_on_the_mesh_from_the_vacuum_eV": [-4.35, -4.02], "distance_to_its_periodic_image_ang": 5.7, "atoms_from_its_middle_ang": ["Ti 2.11 2.21 -0.36", "Ti 0.25 0.07 1.08", "Ti -2.21 -0.09 -0.48", "Ti -3.71 -1.80 0.28", "Ti 3.56 -0.38 -0.51"], "nearest_slab_atoms_ang": ["S -4.05 -3.90 -0.68", "S -1.85 -1.08 1.63", "S 2.49 0.74 1.49", "S 0.94 -1.05 -0.92", "S -5.77 -1.07 -0.71", "S -0.48 1.58 -0.69", "S -3.99 1.60 -0.61", "Mo 2.30 -0.06 -2.60", "Mo -0.70 -0.11 -2.51", "S 0.75 4.31 -0.78", "S 5.21 1.54 -0.72", "Mo 0.71 2.59 -2.55", "Mo -4.14 -0.17 -2.32", "Mo 5.45 -0.18 -2.40", "S 3.79 4.29 -0.68", "Mo 3.83 2.60 -2.40", "Mo -2.45 -2.85 -2.19", "Mo 3.85 -2.86 -2.31", "Mo -2.47 2.50 -2.28", "Mo -5.66 -2.93 -2.26"]}}, "lone_adatom": {"binding_against_the_free_atom_eV": {"r²SCAN+rVV10": 5.17, "PBEsol": 5.94, "rev-vdW-DF2": 5.55}, "in_r²SCAN+rVV10": {"each_atom's_nearest_in_the_slab_ang": ["Mo 2.54, Mo 2.54, S 2.65, S 2.65, Mo 2.86"], "heights_over_the_clean_slab's_highest_atom_but_H_ang": [0.22], "largest_move_of_a_slab_atom_but_H_ang": 0.19, "bader_charge_e": 1.2, "atoms'_Hirshfeld_moments_muB": [0.0], "moment_of_the_cell_muB": 0.0, "highest_filled_and_lowest_empty_level_on_the_mesh_from_the_vacuum_eV": [-5.27, -3.99]}}, "free_atom's_unpaired_electrons": {"r²SCAN+rVV10": 4.0, "PBEsol": 4.0, "rev-vdW-DF2": 3.5, "HSE06+D3(BJ)": 2.0}, "bulk_metal_cohesive_energy_eV": {"r²SCAN+rVV10": 4.87, "PBEsol": 5.82, "rev-vdW-DF2": 5.38}, "clean_slab_in_r²SCAN+rVV10": {"band_edges_from_the_vacuum_on_a_3x3_mesh_through_Gamma_eV": [-6.02, -4.85]}, "other_runs": "Those of the lone adatom, the clean slab and the other references are in this pair's record of two atoms, and each smaller cluster's in its own.", "notes_on_the_results": {"doubts": ["With 2, 4 and 5 Ti a reacted structure lies lower in r²SCAN+rVV10, so the intact ones that the energies use are only metastable.", "The program questioned the state or energy of the flat cluster of 4 in HSE06+D3(BJ) (unconfirmed_state)."]}, "run_times": ["relaxations with a learned potential, and not DFT, 5 runs (52 atoms): 1 to 32 s each on one shared H100.", "search for a cluster's structures on the learned potential PET-MAD-S v1.6.0 (52 atoms): 178 s on 8 vCPUs (AMD EPYC).", "search for a cluster's structures on the learned potential PET-OMat-S v1.0.0 (52 atoms): 222 s on 8 vCPUs (Intel Xeon).", "r²SCAN+rVV10 points of a first look at a cluster, in the DFT code, 12 runs (52 atoms): 74 to 389 s each on 8 vCPUs (AMD EPYC, AMD EPYC 9755, Intel Xeon).", "r²SCAN+rVV10 points of a first look at a cluster (first steps chosen on PET-OMat-S v1.0.0, corrected to them), in the DFT code, 6 runs (52 atoms): 98 to 230 s each on 8 vCPUs (AMD EPYC, Intel Xeon).", "r²SCAN+rVV10 points of a first look at a cluster (first steps chosen on PET-MAD-S v1.6.0, corrected to them), in the DFT code, 7 runs (52 atoms): 133 to 443 s each on 8 vCPUs (AMD EPYC, Intel Xeon).", "r²SCAN+rVV10 points that relax a cluster, in the DFT code, 4 runs (52 atoms): 210 to 863 s each on 8 vCPUs (AMD EPYC, Intel Xeon).", "r²SCAN+rVV10 points that relax a cluster (first steps chosen on PET-OMat-S v1.0.0, corrected to them), in the DFT code, 2 runs (52 atoms): 64 to 120 s each on 8 vCPUs (AMD EPYC).", "r²SCAN+rVV10 points that relax a cluster (first steps chosen on PET-MAD-S v1.6.0, corrected to them), in the DFT code, 2 runs (52 atoms): 96 to 606 s each on 8 vCPUs (AMD EPYC, Intel Xeon).", "r²SCAN+rVV10 points that relax a cluster, with the search for lower states, in the DFT code, 2 runs (52 atoms): 591 to 1,266 s each on 16 vCPUs (AMD EPYC 9R45, Intel Xeon).", "r²SCAN+rVV10 points that relax a cluster, with the search for lower states (first steps chosen on PET-OMat-S v1.0.0, corrected to them), in the DFT code (52 atoms): 1,544 s on 16 vCPUs (AMD EPYC).", "PBEsol points that relax a cluster, with the search for lower states, in the DFT code (52 atoms): 346 s on 16 vCPUs (Intel Xeon).", "rev-vdW-DF2 points that relax a cluster, with the search for lower states, in the DFT code (52 atoms): 566 s on 16 vCPUs (AMD EPYC 9755).", "r²SCAN+rVV10 single points of a cluster lifted off its slab, with the search for lower states, in the DFT code, 2 runs (5 atoms): 1,140 to 1,746 s each on 8 vCPUs (AMD EPYC, Intel Xeon).", "PBEsol points that relax a cluster, with the search for lower states (first steps chosen on PET-OMat-S v1.0.0, corrected to them), in the DFT code (52 atoms): 265 s on 16 vCPUs (AMD EPYC).", "rev-vdW-DF2 points that relax a cluster, with the search for lower states (first steps chosen on PET-OMat-S v1.0.0, corrected to them), in the DFT code (52 atoms): 676 s on 16 vCPUs (Intel Xeon)."]}